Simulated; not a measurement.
{"material": "amorphous Si₄₇Al₃₀Y₂₃ oxynitride with 13% N", "family": "silicate, aluminate and oxynitride glasses", "design": {"Al": 30, "Mg": 0, "Sr": 0, "La": 0, "Y": 23, "Sc": 0, "Ta": 0, "Ti": 0, "nitrogen": 13}, "nominal_atomic_percent": {"Si": 17.88, "Al": 11.41, "Y": 8.75, "O": 53.91, "N": 8.05}, "method": "One small cell of this glass, which a learned potential quenched from the melt. r²SCAN in the DFT code relaxed the atoms without spin, in a cell whose volume the potential had set, and HSE06 was run on the result. A gap lies between a cell's highest filled and lowest empty levels at Γ, so tail and defect states count. The formation energy is from the elements' crystals and O₂ and N₂ molecules, with no correction. The quench is many orders of magnitude faster than any real melt's, and the glass has no hydrogen or pores, so a deposited film may be denser or lighter. This composition may crystallise, unmix or lose nitrogen when it is really melted.", "check_against_measurements": "None of these values has been checked against measurements.", "atoms_in_the_cell": {"Al": 9, "N": 6, "O": 43, "Si": 14, "Y": 7}, "shows_crystalline_order": false, "formation_energy_ev_per_atom": -2.928, "r2scan_gap_ev": 3.945, "hse06_gap_ev": 4.898, "relaxation": {"converged": true, "steps": 10, "energy_change_ev": -0.092, "largest_force_left_ev_per_angstrom": 0.049}, "structure_from_the_learned_potential": {"cubic_cell_side_angstrom": 10.078, "positions_angstrom": {"Al": [[1.345, 5.571, 8.132], [2.368, 3.14, 1.457], [5.182, 6.667, 6.764], [4.401, 1.145, 2.22], [0.138, 5.939, 0.813], [6.755, 9.397, 9.123], [0.698, 0.716, 2.447], [8.817, 9.021, 7.262], [7.253, 5.98, 2.482]], "N": [[2.976, 9.021, 9.516], [1.138, 7.49, 0.943], [9.477, 2.51, 8.305], [0.351, 6.725, 3.362], [1.979, 4.7, 4.493], [1.964, 1.136, 8.345]], "O": [[9.302, 1.668, 3.003], [3.177, 9.233, 6.899], [8.439, 6.004, 1.132], [3.368, 1.337, 0.763], [6.181, 8.981, 0.631], [5.663, 7.865, 5.556], [8.337, 8.191, 5.811], [3.96, 7.204, 1.002], [1.837, 2.104, 2.819], [4.839, 7.576, 8.209], [7.61, 6.655, 4.117], [3.855, 5.506, 6.439], [1.277, 3.794, 7.456], [5.947, 1.914, 1.727], [1.328, 6.317, 6.533], [4.444, 9.409, 2.408], [4.41, 2.564, 6.368], [5.367, 10.045, 8.2], [9.928, 2.634, 5.53], [6.823, 2.585, 7.744], [9.44, 9.206, 2.284], [1.608, 9.322, 3.093], [7.725, 0.756, 9.668], [6.05, 7.23, 2.429], [7.976, 0.472, 7.142], [7.469, 2.559, 4.628], [6.527, 4.416, 2.485], [1.858, 0.688, 5.553], [3.044, 7.234, 4.664], [6.317, 5.523, 7.435], [4.022, 3.576, 1.89], [9.443, 4.331, 3.73], [6.928, 9.549, 4.024], [1.756, 3.272, 9.904], [0.453, 9.178, 7.253], [10.0, 5.611, 9.151], [5.891, 4.072, 10.026], [0.921, 0.603, 0.686], [1.147, 4.654, 1.77], [4.341, 1.257, 4.015], [8.915, 4.827, 6.824], [7.909, 8.154, 8.535], [2.575, 6.234, 9.121]], "Si": [[5.107, 8.165, 1.579], [7.049, 8.096, 4.734], [2.61, 7.456, 0.116], [1.088, 2.542, 8.684], [4.118, 8.997, 8.234], [8.972, 2.791, 4.162], [1.739, 0.037, 7.028], [9.735, 3.471, 6.905], [7.997, 1.651, 8.323], [2.589, 5.945, 5.468], [0.613, 8.129, 2.439], [0.85, 5.105, 3.32], [2.299, 0.456, 9.942], [5.622, 3.569, 1.478]], "Y": [[3.347, 9.258, 4.465], [2.759, 2.592, 4.898], [7.618, 0.322, 2.062], [9.424, 6.34, 5.331], [6.118, 1.396, 5.746], [7.8, 5.853, 8.962], [5.041, 3.852, 7.972]]}}, "structure_relaxed_by_dft": {"cubic_cell_side_angstrom": 10.078, "positions_angstrom": {"Al": [[1.315, 5.571, 8.154], [2.361, 3.193, 1.464], [5.168, 6.635, 6.75], [4.41, 1.177, 2.207], [0.119, 5.945, 0.836], [6.747, 9.412, 9.117], [0.728, 0.745, 2.428], [8.83, 9.029, 7.274], [7.235, 5.996, 2.492]], "N": [[2.967, 9.009, 9.496], [1.129, 7.487, 0.946], [9.489, 2.478, 8.302], [0.355, 6.73, 3.373], [1.969, 4.699, 4.511], [1.991, 1.15, 8.344]], "O": [[9.32, 1.657, 2.999], [3.184, 9.253, 6.875], [8.42, 6.011, 1.143], [3.398, 1.317, 0.733], [6.169, 8.961, 0.605], [5.666, 7.836, 5.554], [8.34, 8.172, 5.84], [3.936, 7.201, 1.012], [1.862, 2.115, 2.8], [4.799, 7.547, 8.176], [7.625, 6.684, 4.104], [3.842, 5.465, 6.446], [1.264, 3.779, 7.463], [5.983, 1.921, 1.735], [1.323, 6.324, 6.564], [4.462, 9.429, 2.398], [4.431, 2.565, 6.375], [5.362, 10.03, 8.181], [9.887, 2.626, 5.533], [6.85, 2.592, 7.721], [9.397, 9.161, 2.271], [1.594, 9.332, 3.067], [7.719, 0.767, 9.668], [6.028, 7.239, 2.419], [7.967, 0.467, 7.139], [7.458, 2.565, 4.564], [6.516, 4.431, 2.508], [1.858, 0.719, 5.545], [3.023, 7.242, 4.713], [6.308, 5.511, 7.442], [4.04, 3.541, 1.883], [9.445, 4.327, 3.709], [6.945, 9.556, 4.073], [1.764, 3.294, 9.898], [0.464, 9.211, 7.253], [9.972, 5.603, 9.177], [5.927, 4.093, 10.037], [0.928, 0.597, 0.669], [1.153, 4.671, 1.777], [4.357, 1.271, 4.011], [8.916, 4.822, 6.832], [7.903, 8.164, 8.537], [2.555, 6.203, 9.146]], "Si": [[5.094, 8.173, 1.565], [7.054, 8.091, 4.761], [2.594, 7.45, 0.115], [1.099, 2.539, 8.684], [4.114, 8.981, 8.213], [8.972, 2.792, 4.144], [1.76, 0.058, 7.017], [9.725, 3.464, 6.908], [8.0, 1.635, 8.318], [2.575, 5.941, 5.494], [0.604, 8.128, 2.434], [0.862, 5.112, 3.329], [2.318, 0.447, 9.939], [5.644, 3.571, 1.485]], "Y": [[3.343, 9.25, 4.427], [2.813, 2.605, 4.905], [7.616, 0.29, 2.098], [9.418, 6.341, 5.333], [6.133, 1.401, 5.726], [7.774, 5.863, 9.002], [5.055, 3.836, 7.984]]}}, "run_times": ["a learned potential's quench at 7 K/ps in LAMMPS, 4 melts to a run, 4 runs (397 atoms): 3,627 to 3,814 s each on 4 vCPUs (AMD EPYC).", "a learned potential's quench of 6 small cells in LAMMPS (79 atoms): 182 s on 4 vCPUs (AMD EPYC).", "r²SCAN relaxation, 6 runs (79 to 81 atoms): 24 to 62 s each on 16 vCPUs (Intel Xeon).", "r²SCAN single point, 6 runs (79 to 81 atoms): 6 to 15 s each on 16 vCPUs (Intel Xeon).", "HSE06 single point, 6 runs (79 to 81 atoms): 18 to 45 s each on 16 vCPUs (Intel Xeon)."]}